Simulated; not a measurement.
{"reaction": "HfCl4 + CH3 → HfCl3 + CH3Cl", "what": "Abstraction in the gas: CH3 takes Cl from Hf.", "about": "One reaction of two uncharged molecules in the gas. The first is a precursor for atomic layer or chemical vapour deposition, a fragment of one or the product of its earlier exchanges, and the other a co-reactant, etchant, by-product or radical that it may meet. Such reactions run where doses overlap, and are only analogues of those on a surface. The reaction was listed by rule, so the same pair may react faster in another way, and its molecules may never have been made. Each is taken as a monomer, though some, such as BH3 and many of Al's, dimerise. Formulas show which atoms are joined, and no multiple bonds.", "method": {"program": "PySCF 2.15.1, in Gaussian basis sets with density fitting. Elements beyond Kr have scalar-relativistic core potentials, and lighter ones no relativity.", "search": "The learned potential OrbMol-v2 searched each molecule's shapes, conformers and spins. It sought the path from random guesses with the bonds half made, and by drawing the free molecules together, and followed each saddle down on both sides. Isomers of one complex are taken to interconvert freely.", "structures": "The lowest few forms of each molecule and the lowest path's saddles were relaxed in ωB97X-D3(BJ), in def2-TZVP with def2-SVP on C and H. So were that path's intermediates, and the reactants' complex and the deepest one where the potential binds them by over 34 kJ/mol, in one whole spin. That functional also gave the harmonic vibrations (by finite differences), the dipoles, the Mayer bond orders and the Hirshfeld charges, whose free atoms are spherical, spin-restricted Hartree–Fock ones.", "energies": "Single points on those structures in def2-TZVPD, with no counterpoise correction. ωB97M-V is the main method, and each molecule has the spin that is lowest in it. Open shells are unrestricted, and so is a singlet saddle, pair's complex or molecule with a partly filled d shell, where ωB97X-D3(BJ) finds that lower. Those states were tested for stability only in that functional, from which the others start. The d⁰ molecules of Cr, Ru and Os were tested too, unless a doubt says otherwise, but are taken as open shells only where all four functionals prefer that by 8 kJ/mol or more, since exact exchange favours it. Other singlet molecules are restricted and untested. r²SCAN has no exact exchange, and usually puts barriers too low. Spin–orbit coupling is left out, but for the levels of free O, OH and halogen atoms, which are from separate first-order PBE0 runs in our DFT code.", "CCSD(T)": "On restricted Hartree–Fock orbitals with a frozen core, in def2-TZVPP, plus MP2's change on going to def2-QZVPP. It isn't extrapolated to a complete basis. Transition metals' outer s and p shells, and the d shells of Ga to Br and In to I, are correlated in these valence bases with no counterpoise correction, which overbinds their saddles and complexes (by up to 26 kJ/mol, or 39%, in a few tests in MP2).", "thermal_terms": "Ideal gases at 1 bar, of rigid rotors with unscaled harmonic vibrations, each in one conformer. The entropy of modes under about 100 cm⁻¹ is damped by Grimme's formula. All the methods share these terms.", "rates": "Transition-state theory from the free reactants over each saddle, with Eckart's tunnelling. That is in series with their meeting, as hard spheres 5 Å across, and with the products' parting, by detailed balance with such a meeting (or for a single product, with its falling apart at kT/h). They're forward rates, in the limit of high pressure, with any complex in a steady state. An error of 10 kJ/mol changes one eightfold at 300 °C. The shared entropies' error can be tenfold too, and isn't in the spread."}, "known_errors": ["Against measurements on small molecules, ωB97M-V missed three of our five marks. Its reaction enthalpies are off by 7 kJ/mol on average (8%) in 27 cases with no transition metal, which passed, and by 20 (24%) in 14 with one, which missed. Its 16 rates of abstraction are off threefold on average, which passed. Its 12 other rates are off twentyfold, and their changes between like cases by 106%, which missed. The worst are its only two of transition metals: Ti(NMe2)4 with NH3 is ten million times too slow, for no known reason, and Fe(CO)4 with H2, which changes spin, 20,000 times too fast. Its 20 activation energies are off by 7 kJ/mol (42%), which missed. In that order CCSD(T), which lacks that Ti case, is off by 6%, 16%, elevenfold, eightfold and 21%. Four more cases have no calculated rate. Nearly all the rates are of silanes and germanes, and none is of Mo, W, Ru, Rh or Ir, nor of an exchange between centres, a silylation, an addition to an oxo or a transfer of O.", "In 47 random cases with a rate, most of them small, a separate search from other random starts gave one over ten times higher in 1 (2%), by 300,000 times, and over ten times lower in 2.", "DFT refines only the potential's lowest saddle for a stage, unless that fails. "], "molecules": {"HfCl4": {"spin": "singlet", "reacting_bonds": ["Hf–Cl 2.31 Å, order 1.17"], "charges_e": ["Hf +0.66"], "dipole_D": 0.0, "symmetry_number": 12}, "CH3": {"spin": "doublet", "dipole_D": 0.0, "symmetry_number": 6}, "HfCl3": {"spin": "doublet", "charges_e": ["Hf +0.57"], "dipole_D": 0.0, "symmetry_number": 6}, "CH3Cl": {"spin": "singlet", "reacting_bonds": ["C–Cl 1.77 Å, order 0.97"], "charges_e": ["C -0.08"], "dipole_D": 1.95, "symmetry_number": 3}}, "reaction_enthalpy_at_298_K_kJ_mol": {"ωB97M-V": 142.8, "PW6B95-D3(BJ)": 144.0, "PBE0-D3(BJ)": 143.6, "r²SCAN-D4": 162.7, "CCSD(T)": 154.9, "range": "19.9 kJ/mol, 13% of their mean size", "signs": "agree"}, "of_which_zero_point_kJ_mol": 17.6, "reaction_entropy_at_298_K_J_mol_K": 18.0, "ωB97M-V_reaction_free_energy_at_1_bar_kJ_mol": {"100 °C": 136.2, "200 °C": 135.0, "300 °C": 134.1, "400 °C": 133.5}, "paths": [{"whole_spin": "doublet", "tries": 192, "path": "The lowest found. A lower one may exist.", "stages": [{"saddle_between": "the reactants' complex and the products' complex, by descents in DFT", "imaginary_mode_cm-1": "430i", "enthalpy_over_the_free_reactants_at_298_K_kJ_mol": {"ωB97M-V": 121.5, "PW6B95-D3(BJ)": 107.0, "PBE0-D3(BJ)": 102.8, "r²SCAN-D4": 109.5, "CCSD(T)": 127.2, "range": "24.4 kJ/mol, 21% of their mean size", "signs": "agree"}, "of_which_zero_point_kJ_mol": 15.1, "entropy_at_298_K_J_mol_K": -117.7, "parting": ["Hf–Cl 2.39 Å, order 0.91"], "forming": ["C–Cl 1.97 Å, order 0.62"], "other_bonds_between_the_two": ["Hf–C 3.83 Å, order 0.16"], "charge_on_the_first_reactants_atoms_e": -0.11, "spin_on_them": 0.7, "structure_Å": "Hf 0.00 0.00 0.00; Cl -1.93 1.19 -0.56; Cl 1.95 1.11 -0.75; Cl 0.15 -0.57 2.26; Cl 0.38 -1.87 -1.45; C 1.93 -1.95 -2.67; H 2.46 -2.87 -2.38; H 1.48 -2.00 -3.67; H 2.49 -1.03 -2.47"}], "lowest_complexes_found": [{"what": "the reactants' complex", "enthalpy_over_the_free_reactants_at_298_K_kJ_mol": {"ωB97M-V": -17.2, "PW6B95-D3(BJ)": -19.8, "PBE0-D3(BJ)": -18.0, "r²SCAN-D4": -16.4, "range": "3.4 kJ/mol, 19% of their mean size", "signs": "agree"}, "entropy_at_298_K_J_mol_K": -119.5, "parting": ["Hf–Cl 2.33 Å, order 1.13"], "forming": ["C–Cl 3.29 Å, order 0.00"], "other_bonds_between_the_two": ["Hf–C 2.89 Å, order 0.27"], "charge_on_the_first_reactants_atoms_e": -0.12, "spin_on_them": 0.17}]}], "rates": {"°C": [100, 200, 300, 400], "log10_rate_constant_cm3_per_molecule_and_s": {"ωB97M-V": [-29.7, -26.0, -23.6, -21.9], "PW6B95-D3(BJ)": [-28.7, -24.7, -22.4, -20.8], "PBE0-D3(BJ)": [-28.7, -24.5, -22.1, -20.5], "r²SCAN-D4": [-31.3, -26.5, -23.5, -21.4], "CCSD(T)": [-30.7, -26.7, -24.1, -22.4], "range": [2.6, 2.2, 2.0, 1.9]}, "ωB97M-V_log10_chance_per_collision": [-20.5, -16.8, -14.5, -12.8], "ωB97M-V_limited_at_300_°C_by": "a saddle", "ωB97M-V_tunnelling_factor_at_the_highest_saddle": [1.0, 1.0, 1.0, 1.0]}, "doubts": ["An open 5d shell has strong spin–orbit coupling, which is left out, and can move these energies by tens of kJ/mol."], "run_times": ["search over shapes, conformers and spins, with the learned potential OrbMol-v2, 4 runs (4 to 5 atoms): 12 to 17 s each on 4 vCPUs (AMD EPYC, Intel Xeon).", "ωB97X-D3(BJ) relaxations and vibrations, and single points in four functionals, in PySCF (5 atoms): 181 s on 8 vCPUs (AMD EPYC).", "ωB97X-D3(BJ) relaxations and vibrations, and single points in four functionals, in PySCF, 2 runs (4 to 5 atoms): 17 to 38 s each on 4 vCPUs (AMD EPYC).", "ωB97X-D3(BJ) relaxations and vibrations, and single points in four functionals, in PySCF (4 atoms): 172 s on 16 vCPUs (AMD EPYC).", "search for a reaction's path, with the learned potential OrbMol-v2, 2 runs (9 atoms): 116 to 307 s each on 16 vCPUs (AMD EPYC, Intel Xeon).", "ωB97X-D3(BJ) saddle search and vibrations, and single points in four functionals, in PySCF (9 atoms): 1,329 s on 8 vCPUs (AMD EPYC).", "ωB97X-D3(BJ) relaxation of a complex, its vibrations, and single points in four functionals, in PySCF (9 atoms): 702 s on 8 vCPUs (AMD EPYC).", "CCSD(T) in a triple-zeta basis, and MP2 in that and a quadruple-zeta one, in PySCF (9 atoms): 4,274 s on 16 vCPUs (AMD EPYC).", "CCSD(T) in a triple-zeta basis, and MP2 in that and a quadruple-zeta one, in PySCF, 2 runs (4 to 5 atoms): 256 to 374 s each on 8 vCPUs (AMD EPYC).", "CCSD(T) in a triple-zeta basis, and MP2 in that and a quadruple-zeta one, in PySCF, 2 runs (4 to 5 atoms): 11 to 18 s each on 4 vCPUs (AMD EPYC)."]}